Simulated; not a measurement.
{"series": "Adsorption of the radicals CH3, NH2, OH and F on fluorinated rutile TiO₂(110), with 5.2 terminal F and 5.2 bridging F per nm²", "what_changes": "the element", "about": "These values are gathered from the members' own records, and the series may have further members that aren't given here. A pair of members is compared in the methods that have both. The methods disagree on it if two put it in opposite orders, each by more than any stated margin, and it's otherwise too close to tell if one is within that margin. Signs are counted likewise. A percentage is null where the mean size is within the margin. Agreement between methods doesn't show that they're right.", "quantities": [{"quantity": "adsorption energy, in eV", "methods_and_checks": ["Plane-wave PAW DFT, with one adsorbate in a periodic slab's cell. A learned potential proposed the poses, r²SCAN+rVV10 relaxed the best, and the other functionals took its lowest structure, which they relaxed again on metals and left as it was elsewhere, so another form may be lower in them. Each value is for the lowest structure found in which the adsorbate stays whole, counted from the clean slab and the free adsorbate, and is negative for binding. A member that reacted in every start, or in effect in its lowest structure, is missing. Reactions weren't searched for and no barrier was calculated, so a member with no remark on a lower product may be only metastable too. Members can also differ in their cell, as each one's coverage shows, and unlike surfaces in their slab's thickness and in how fully they're ended."], "members": [{"member": "NH2", "note": "0.9 per nm²; N bonded to the surface's Ti at 2.19 Å, hydrogen-bonded; counted from a metastable form of the clean slab; its class is unchecked against measurements", "r²SCAN+rVV10": -0.61, "rev-vdW-DF2": -0.51, "RPBE-D3": -0.31, "HSE06-D3": -0.53, "ωB97M-V": -0.53}, {"member": "OH", "note": "0.9 per nm²; O bonded to the surface's Ti at 2.00 Å, with 3 Ti–O and 1 Ti–F bonds of the slab opened; counted from a metastable form of the clean slab; this state may have a partly filled band, so its energy may depend more than usual on the coverage; its class is unchecked against measurements; its own record has a doubt", "r²SCAN+rVV10": -1.22, "rev-vdW-DF2": -1.74, "RPBE-D3": -1.66, "HSE06-D3": -0.33}, {"member": "F", "note": "0.9 per nm²; F bonded to the surface's Ti at 1.74 Å, with 3 Ti–O bonds of the slab opened; counted from a metastable form of the clean slab; its class is unchecked against measurements", "r²SCAN+rVV10": -2.06, "rev-vdW-DF2": -2.27, "RPBE-D3": -2.16, "HSE06-D3": -1.68, "ωB97M-V": -1.86}], "agreement": {"margin": 0.05, "all methods": {"on_each_member's_sign": {"agree": 3, "disagree": 0}, "on_each_pair's_order": {"agree": 2, "disagree": 1}}, "rev-vdW-DF2 against r²SCAN+rVV10": {"on_each_member's_sign": {"agree": 3, "disagree": 0}, "on_each_pair's_order": {"agree": 3, "disagree": 0}, "mean_difference": -0.21, "mean_absolute_difference_as_percent_of_the_mean_size": 21.3, "mean_absolute_difference_in_changes_between_members_as_percent_of_their_mean_size": 42.8}, "RPBE-D3 against r²SCAN+rVV10": {"on_each_member's_sign": {"agree": 3, "disagree": 0}, "on_each_pair's_order": {"agree": 3, "disagree": 0}, "mean_difference": -0.08, "mean_absolute_difference_as_percent_of_the_mean_size": 21.6, "mean_absolute_difference_in_changes_between_members_as_percent_of_their_mean_size": 51.0}, "HSE06-D3 against r²SCAN+rVV10": {"on_each_member's_sign": {"agree": 3, "disagree": 0}, "on_each_pair's_order": {"agree": 2, "disagree": 1}, "mean_difference": 0.45, "mean_absolute_difference_as_percent_of_the_mean_size": 34.7, "mean_absolute_difference_in_changes_between_members_as_percent_of_their_mean_size": 55.9}, "ωB97M-V against r²SCAN+rVV10": {"on_each_member's_sign": {"agree": 2, "disagree": 0}, "on_each_pair's_order": {"agree": 1, "disagree": 0}, "mean_difference": 0.14, "mean_absolute_difference_as_percent_of_the_mean_size": 10.5, "mean_absolute_difference_in_changes_between_members_as_percent_of_their_mean_size": 8.3}}}]}